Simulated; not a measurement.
{"series": "Competing phases: perovskite BaTiO₃ with n times 1 Na for Ba and 1 Ta for Ti, with its cations in a quasi-random order, stress-free", "what_changes": "the share", "about": "These values are gathered from the members' own records, and the series may have further members that aren't given here. A pair of members is compared in the methods that have both. The methods disagree on it if two put it in opposite orders, each by more than any stated margin, and it's otherwise too close to tell if one is within that margin. Signs are counted likewise. A percentage is null where the mean size is within the margin. Agreement between methods doesn't show that they're right.", "quantities": [{"quantity": "its energy over the compounds into which it could split, in meV per formula unit", "methods_and_checks": ["DFT in VASP at 0 K, in small ordered cells, from structures that the learned potential PET-MAD proposed. Each functional has its own relaxations, but for HSE06, which is on the r²SCAN+rVV10 structures. For such cells it has no check against measurements. A doped cell is one arrangement in one shape of cell, either of which can decide the sign of a change."], "members": [{"member": "n = 1 in 8 formula units, Ba₇NaTi₇TaO₂₄", "r²SCAN+rVV10": 56.0, "PBEsol": 37.6, "LDA": 48.3, "HSE06": 39.7}, {"member": "n = 2 in 8 formula units, Ba₆Na₂Ti₆Ta₂O₂₄", "note": "As the cell repeats, its added Na and Ta atoms form endless rows of sites under 4 Å apart.", "r²SCAN+rVV10": 100.1, "PBEsol": 66.8, "LDA": 87.6, "HSE06": 67.7}, {"member": "n = 4 in 8 formula units, Ba₄Na₄Ti₄Ta₄O₂₄", "note": "As the cell repeats, its added Na and Ta atoms form an endless network of sites under 4 Å apart.", "r²SCAN+rVV10": 168.8, "PBEsol": 108.4, "LDA": 143.6, "HSE06": 109.2}], "agreement": {"margin": 1.5, "all methods": {"on_each_member's_sign": {"agree": 3, "disagree": 0}, "on_each_pair's_order": {"agree": 3, "disagree": 0}}, "PBEsol against r²SCAN+rVV10": {"on_each_member's_sign": {"agree": 3, "disagree": 0}, "on_each_pair's_order": {"agree": 3, "disagree": 0}, "mean_difference": -37.4, "mean_absolute_difference_as_percent_of_the_mean_size": 34.5, "mean_absolute_difference_in_changes_between_members_as_percent_of_their_mean_size": 37.2}, "LDA against r²SCAN+rVV10": {"on_each_member's_sign": {"agree": 3, "disagree": 0}, "on_each_pair's_order": {"agree": 3, "disagree": 0}, "mean_difference": -15.1, "mean_absolute_difference_as_percent_of_the_mean_size": 14.0, "mean_absolute_difference_in_changes_between_members_as_percent_of_their_mean_size": 15.5}, "HSE06 against r²SCAN+rVV10": {"on_each_member's_sign": {"agree": 3, "disagree": 0}, "on_each_pair's_order": {"agree": 3, "disagree": 0}, "mean_difference": -36.1, "mean_absolute_difference_as_percent_of_the_mean_size": 33.3, "mean_absolute_difference_in_changes_between_members_as_percent_of_their_mean_size": 38.4}}}]}